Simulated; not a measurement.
{"formula": "Mg2Rh4AlSi", "space_group": "P4/mmm", "property": "Bader charges", "method": {"name": "r²SCAN, with Bader's analysis of the density", "program": "our DFT code", "known_error": "In our tests on over 100 crystals, our DFT code's and VASP's mean charges of an element differed by 0.01 e in the median, and by about 0.3 e at most, in perchlorates, where our DFT code's match a calculation with all the electrons."}, "notes": ["A Bader charge is not an oxidation state: in a salt it's usually smaller, and in an alloy it also counts how the atoms share the space.", "Our own script averages the atoms' charges, and gives any maximum of the density on a bond between two like atoms of a non-metal or metalloid to those atoms.", "Electrons between the atoms, as in an electride, count as an atom's unless the density has a maximum there."], "structure": {"cell": {"a": 4.233, "c": 6.002}, "sites": [["Mg", "1a", 0, 0, 0], ["Mg", "1d", 0.5, 0.5, 0.5], ["Rh", "4i", 0, 0.5, 0.2433], ["Al", "1b", 0, 0, 0.5], ["Si", "1c", 0.5, 0.5, 0]], "relaxed_in": "r²SCAN", "starting_structure": "a guess, made by putting other elements into a known structure and scaling its cell"}, "values": {"mean_charges_e": {"Mg": 1.61, "Rh": -1.4, "Al": 1.9, "Si": 0.48}, "mean_basin_volumes_Å3": {"Mg": 4.7, "Rh": 20.1, "Al": 6.0, "Si": 12.0}}, "ground_state": {"method": "r²SCAN", "program": "our DFT code", "energy_above_hull_meV_per_atom": 0, "magnetic_order": "none"}, "run_times": {"this_property": ["Our DFT code, r²SCAN single point with Bader charges (8 atoms, 810 k-points): 23 s on 4 vCPUs (AMD EPYC)."]}}